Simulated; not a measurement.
{"formula": "Ga2AsSe4", "space_group": "P4/nnc", "property": "band gap", "method": {"name": "HSE06, without phonons or spin–orbit coupling, but for the values that name the coupling", "program": "dft", "known_error": "In our tests on 150 semiconductors to which it gave 1 to 4 eV, HSE06 missed the measured gap by 0.3 eV on average, and was up to about 1 eV too narrow in ionic ones."}, "notes": ["HSE06's band edges were sought on its k-mesh, at points where the ground state's bands lie at or near their edges, and where its own levels pointed to a narrower gap. So a place that symmetry doesn't fix is usually taken from those bands, and is only rough.", "Coordinates of k are in the reciprocal axes of the conventional cell."], "structure": {"origin_choice": 2, "cell": {"a": 7.45, "c": 12.554}, "sites": [["Ga", "4c", 0.25, 0.75, 0.75], ["Ga", "4d", 0.25, 0.75, 0], ["As", "4e", 0.25, 0.25, 0.1425], ["Se", "16k", 0.0743, 0.5757, 0.6264]], "relaxed_in": "r²SCAN+rVV10", "starting_structure": "a guess, made by putting other elements into another crystal's structure, and relaxing or resizing it with learned potentials"}, "values": {"band_gap_eV": 2.17, "gap_type": "indirect", "valence_top_at": "M", "conduction_bottom_at": "near k = (0.18, 0.18, 0)", "least_direct_gap_eV": 2.26, "least_direct_gap_at": "A", "band_gap_with_spin_orbit_eV": 2.12}, "ground_state": {"method": "r²SCAN+rVV10", "program": "dft", "energy_above_hull_meV_per_atom": 43, "band_gap_eV": 1.75, "magnetic_order": "none"}, "notes_on_the_results": {"notes": ["The gap with spin–orbit coupling is HSE06's, less the 0.05 eV that the coupling takes from the gap in r²SCAN on this structure."]}, "run_times": {"this_property": ["HSE06 single point with band energies (28 atoms, 18 k-points, bands at 6 k-points): 61 s on 32 vCPUs (Intel Xeon).", "r²SCAN single point (28 atoms, 18 k-points): 20 s on 4 vCPUs (Intel Xeon).", "r²SCAN single point (28 atoms, 75 k-points): 9 s on 16 vCPUs (AMD EPYC).", "r²SCAN single point with band energies, 2 runs (28 atoms, 18 k-points): 11 s (bands at 13 k-points) and 17 s (bands at 24 k-points) on 16 vCPUs (AMD EPYC).", "r²SCAN+SOC single point with band energies (28 atoms, 18 k-points, with a search for the band edges over many further k-points): 54 s on 16 vCPUs (Intel Xeon).", "Together these used 58 vCPU-minutes.", "Of these, the runs added for a study of the band edges with spin–orbit coupling (methods run: r²SCAN, r²SCAN+SOC) used 26 vCPU-minutes.", "A calculation may also rest on runs that weren't added for it."]}}